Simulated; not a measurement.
{"formula": "RbAc(SeO3)2", "space_group": "Cc", "property": "orbital make-up of the electronic states", "method": {"name": "r²SCAN, with Löwdin's projections of the states", "program": "our DFT code", "known_error": "In our tests on 61 crystals, our DFT code and VASP agreed within 0.05 eV on a centre and 1 point on a share nine times in ten, but another choice of orbitals often changes a share by 10 to 60% of itself, and typically moves a centre by 0.1 eV, or by 0.3 for an early metal's d and 0.7 for a metal's p."}, "notes": ["Our DFT code projects the states on free atoms' orbitals, made orthogonal by Löwdin's method, and our own script averages over energy, so counts and shares are approximate.", "A shell's centre is the mean energy of the middle 80% of its filled states, over all its element's atoms, and its marks are the means around their 10% and 90% points. Its count includes its share of the bonds, so a formally empty shell has one too.", "What a shell has below the lowest energy that is counted, as in the 2s bands of N, O and F, is left out, so its count can be short.", "Energies are from the valence-band top, and states are counted down to −12 eV, or −17 for Rb 4p. A shell may have gaps between its marks, so its centre is a mean and needn't be a level. Weight in a distant band can pull a mark far out, and the centre too.", "The shares of the highest filled and the lowest empty state are means over any states that are degenerate with them. Those within 0.3 eV can differ, since a flatter band nearby can outweigh that state.", "The rest of the states lies in shells that aren't named, such as most elements' outer s, or in no orbital, as between the atoms. Most metals' empty p shells aren't projected on, so their neighbours' counts and shares take in part of that weight.", "The d shell of Ac is wide enough to take in part of the neighbours' states, so its weight in the filled states can be too high.", "The f shell of Ac is empty in the free atom, so its count is mixed in from other states, and its weight in the filled states depends much on the projection.", "These states are calculated without spin–orbit coupling, which would split Rb 4p and Se 4p.", "The remaining notes are on the crystal's structure and ground state.", "The gap in r²SCAN is typically 20 to 30% too narrow, by our tests."], "caution": "The crystal's structure or ground state is in some doubt; see the notes after the results.", "structure": {"cell": {"a": 8.68, "b": 11.241, "c": 8.061, "beta": 104.14}, "sites": [["Rb", "4a", 0, 0.1612, 0], ["Ac", "4a", 0.0241, 0.4326, 0.5735], ["Se", "4a", 0.2296, 0.119, 0.6453], ["Se", "4a", 0.3192, 0.3772, 1.0037], ["O", "4a", 0.1197, 0.3877, 0.8969], ["O", "4a", 0.2107, 0.2582, 0.5649], ["O", "4a", 0.2391, 0.0294, 0.4797], ["O", "4a", 0.3131, 0.4709, 0.1664], ["O", "4a", 0.3334, 0.2404, 0.0926], ["O", "4a", 0.4291, 0.111, 0.7517]], "relaxed_in": "r²SCAN", "starting_structure": "a guess, made by putting other elements into another crystal's structure, and relaxing or resizing it with learned potentials"}, "values": {"filled_shells": {"Rb 4p": {"electrons_per_atom": 6.0, "centre_eV": -8.69, "lower_mark_eV": -8.8, "upper_mark_eV": -8.6}, "Ac 6d": {"electrons_per_atom": 1.0, "centre_eV": -3.0, "lower_mark_eV": -6.2, "upper_mark_eV": -0.9}, "Ac 5f": {"electrons_per_atom": 0.4, "centre_eV": -2.46, "lower_mark_eV": -6.7, "upper_mark_eV": -0.6}, "Se 4p": {"electrons_per_atom": 2.1, "centre_eV": -4.47, "lower_mark_eV": -5.9, "upper_mark_eV": -1.1}, "O 2p": {"electrons_per_atom": 4.8, "centre_eV": -2.16, "lower_mark_eV": -5.2, "upper_mark_eV": -0.5}}, "shares_within_0.3_eV_of_the_valence_band_top_percent": {"O 2p": 73, "Se 4p": 12, "Ac 6d": 1, "Ac 5f": 1, "the rest": 13}, "shares_within_0.3_eV_of_the_conduction_band_bottom_percent": {"Se 4p": 47, "O 2p": 25, "Ac 6d": 8, "Ac 5f": 1, "the rest": 19}, "shares_of_the_highest_filled_state_percent": {"O 2p": 70, "Se 4p": 16, "the rest": 14}, "shares_of_the_lowest_empty_state_percent": {"Se 4p": 44, "O 2p": 22, "Ac 6d": 13, "Ac 5f": 1, "the rest": 20}}, "ground_state": {"method": "r²SCAN", "program": "our DFT code", "energy_above_hull_meV_per_atom": 6, "magnetic_order": "none"}, "notes_on_the_results": {"notes": ["The highest energy at which Rb 4p holds most of the states is −8.57 eV, and the next band begins 2.95 eV above that.", "The remaining notes are on the crystal's structure and ground state.", "The crystal's relaxation moved far from the starting structure."]}, "run_times": {"this_property": ["Our DFT code, r²SCAN single point with density of states (20 atoms, 4×4×4 k-mesh, 567-point k-mesh for the density of states): 3.7 min on 16 vCPUs (Intel Xeon)."]}}